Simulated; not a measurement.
{"property": "local vibrational modes of a defect", "host": "bixbyite In₂O₃", "formula": "In2O3", "defect": "C on a site of O paired with Ga on a site of In", "symbol": "C_O–Ga_In", "charge": "+4", "space_group_of_the_host": "Ia-3", "series": ["Local modes of C on a site of O paired with another defect, in bixbyite In₂O₃", "Local modes of C_O–Ga_In in bixbyite In₂O₃, by charge", "Local modes of C_O–Ga_In(+4) across hosts"], "method": "Every value is calculated by DFT, and not measured, in the plane-wave PAW program VASP 6.6.1, and is in the meta-GGA r²SCAN unless it's under another method's name. The cell has 80 sites, on the lattice of r²SCAN in our DFT code, with one mean-value k-point, a cutoff of 500 eV and the PAW files C_GW_new, Ga_d_GW, In_d and O_GW_new. Its charge has a uniform background, and its forces no correction for that. Each run began with a rough one in PBEsol, from neutral atoms, whose mismatch in charge can set off a BRMIX warning there. The form and spin that it starts from were the lowest at this charge in HSE06, in a search of many sites, shapes and spins in our DFT code, on an earlier build, in which this charge is stable for some Fermi levels. That leaves out states whose carrier spreads into the host's bands. Such a search misses a lower form in about 4% of cases. r²SCAN relaxed that start, and moved the light atom (C#1) by ±0.02 Å along three axes. The other force constants began as the perfect supercell's in r²SCAN, with guessed springs for new bonds. Those that a local mode needs were then calculated, by further moves along it, until at least 95% of it lay along calculated moves. That analysis is by our own code. To compare methods, the screened hybrid HSE06 and the GGAs PBEsol and RPBE were each set to relax the defect in that cell, and to move it there along the highest of those modes, up to three (only the highest of a degenerate set), allowing for a small change in their shape. All keep that one lattice. Each method's own would change its values. There is no dispersion term, spin–orbit coupling, temperature or zero-point expansion of the lattice.", "lab_check": "For modes of heavier atoms, r²SCAN passed a check against 45 measured lines in semiconductors, with none in an oxide. It found no mode for one. Its harmonic values of the rest were 2.0% off on average and 9% at worst, and its changes between defects in one host were 8% off, with the right sign in 269 of the 270 that were over 3%. HSE06 was about 2% off, and PBEsol and RPBE 3 to 4% too low. Over both H and heavier atoms, 45 isotope shifts were 4.6% off. Most of the measured lines were read in abstracts, reviews and tables, and no mode in a gap of the host's bands was among them.", "known_error": "In 95 defects in oxides, nitrides and other crystals with wide gaps, a cell of about twice this size changed local modes by 0.5% on average and 2.6% at most, but for one that relaxed otherwise. A 2×2×2 k-mesh changed those of about 120 defects by 0.2% on average and 3% at most. Harder PAW files at 950 eV changed 115 defects' modes by 0.5% on average and 7% at most. Moving every atom changed three defects' by at most 0.2%. A mode near a band's edge can count as local in one cell and not in another, and one can be missed if it's weakly localised, above all in a gap, or if it lies mostly on a displaced neighbour. Under 1,000 cm⁻¹ HSE06's values, which come from its forces, are now and then rough. ", "definitions": "A local mode here lies outside the perfect crystal's phonon bands (over 1% above their top, or in a gap and 2.5% clear of them), and has at least 30% of its kinetic energy on the light atoms and their neighbours. The defect's other atoms may have modes of their own, which are given apart, and only where they were calculated and lie over 2% above the bands. The point group is that of the atoms within about 3 Å of the defect, to 0.05 Å. Modes that it makes degenerate are given as one, at their mean, since the cell's shape and its k-points can split them, and can lower the point group too. Wavenumbers are harmonic unless they're called anharmonic, and are for each element's commonest isotope. Whether a mode shows in infrared absorption or Raman scattering isn't calculated. A light atom's force constants and own wavenumbers are with every other atom held, along its three principal axes, and aren't lines of a spectrum. Its quartiles are those of the wavenumbers among which its kinetic energy along that axis is shared once all atoms move. Inside the host's bands these are rough, since they rest mostly on the perfect crystal's force constants, and are no sharp lines. A small v is a vacancy.", "notes": ["The perfect host's force constants were calculated with the PAW file In_d_GW in place of In_d."], "structure_in_r²SCAN": {"shape": "One C lies between the sites, with 2 O at 1.27 Å and 1 Ga at 1.91 Å. One Ga lies 0.74 Å from a 6-fold site of In, with 3 O at 1.85 to 1.87 Å and 1 C at 1.91 Å. A 4-fold site of O is empty, 2.80 Å from the C and 2.42 Å from the Ga. Those two atoms are 1.91 Å apart.", "point_group": "C1", "atoms_Å": {"C#1": "0.000 0.000 0.000", "O#2": "0.783 0.778 0.620", "O#3": "-0.694 -0.917 0.543", "Ga#4": "-0.261 0.337 -1.859"}, "largest_force_left_eV/Å": 0.009}, "electrons_in_r²SCAN": {"net_spin_μB": 0, "least_gap_within_one_spin_at_the_k_point_eV": 2.29, "energies_of_other_net_spins_above_it_unrelaxed_eV": {"2 μB": 2.31}}, "top_of_the_host's_phonon_bands_in_r²SCAN": "628 cm⁻¹, from the force constants of a perfect cell of 160 sites. Those lack the long-range field of the longest longitudinal optical waves, which may lie higher, or in a gap. Without that field a gap among the optical bands can also close, and a mode in it then isn't listed.", "local_modes": [{"r²SCAN_wavenumber_cm⁻¹": 1470, "degeneracy": 1, "lies": "134% above the host's phonon bands", "motion": "C#1 moves to and fro between O#2 and O#3, lengthening one distance as it shortens the other: an asymmetric stretch.", "shares_of_its_kinetic_energy": {"C#1": 0.68, "O#2": 0.22, "O#3": 0.1}, "moves_for_a_longest_of_1": {"C#1": "-0.66 -0.73 -0.18", "O#2": "0.30 0.28 0.26", "O#3": "0.17 0.24 -0.14"}, "changes_of_bonds_with_those_moves": {"C#1–O#2": 1.43, "C#1–O#3": -1.14, "C#1–Ga#4": -0.14}, "direction_of_C#1's_move": "11° from a ⟨110⟩ direction", "isotopes_in_r²SCAN": [{"change": "¹³C in place of ¹²C at C#1", "wavenumber_cm⁻¹": 1431, "shift_cm⁻¹": -39.0}, {"change": "¹⁸O in place of ¹⁶O at O#2", "wavenumber_cm⁻¹": 1455, "shift_cm⁻¹": -15.0}], "by_method_cm⁻¹": {"r²SCAN": 1470, "HSE06": 1527, "PBEsol": 1474, "RPBE": 1453}, "methods'_range_as_%_of_their_mean": 5.0}, {"r²SCAN_wavenumber_cm⁻¹": 1392, "degeneracy": 1, "lies": "122% above the host's phonon bands", "shares_of_its_kinetic_energy": {"C#1": 0.58, "O#3": 0.27, "O#2": 0.15}, "moves_for_a_longest_of_1": {"C#1": "0.02 0.26 -0.96", "O#2": "0.26 0.22 0.28", "O#3": "-0.27 -0.41 0.33"}, "changes_of_bonds_with_those_moves": {"C#1–O#2": 0.74, "C#1–O#3": 1.19, "C#1–Ga#4": -1.02}, "direction_of_C#1's_move": "15° from a ⟨100⟩ direction", "isotopes_in_r²SCAN": [{"change": "¹³C in place of ¹²C at C#1", "wavenumber_cm⁻¹": 1361, "shift_cm⁻¹": -31.0}], "by_method_cm⁻¹": {"r²SCAN": 1392, "HSE06": 1443, "PBEsol": 1356, "RPBE": 1355}, "methods'_range_as_%_of_their_mean": 6.4}, {"r²SCAN_wavenumber_cm⁻¹": 805, "degeneracy": 1, "lies": "28% above the host's phonon bands", "motion": "It mainly stretches Ga#4–C#1.", "shares_of_its_kinetic_energy": {"O#3": 0.35, "O#2": 0.34, "C#1": 0.29, "Ga#4": 0.03}, "moves_for_a_longest_of_1": {"C#1": "0.18 -0.19 0.97", "O#2": "0.59 0.72 0.02", "O#3": "-0.63 -0.70 -0.07", "Ga#4": "-0.03 0.03 -0.12"}, "changes_of_bonds_with_those_moves": {"C#1–O#2": 0.35, "C#1–O#3": 0.37, "C#1–Ga#4": 1.13}, "direction_of_C#1's_move": "15° from a ⟨100⟩ direction", "isotopes_in_r²SCAN": [{"change": "¹³C in place of ¹²C at C#1", "wavenumber_cm⁻¹": 796, "shift_cm⁻¹": -9.6}], "by_method_cm⁻¹": {"r²SCAN": 805, "HSE06": 818, "PBEsol": 783, "RPBE": 785}, "methods'_range_as_%_of_their_mean": 4.4}], "modes_above_the_bands_on_the_defect's_other_atoms": [{"r²SCAN_wavenumber_cm⁻¹": 680, "atom_with_the_largest_share": "O (71%), 3.1 Å from the nearest light atom, with Ga at 1.85 Å, In at 2.16 Å, In at 2.19 Å and In at 2.22 Å"}, {"r²SCAN_wavenumber_cm⁻¹": 667, "atom_with_the_largest_share": "O (61%), 5.8 Å from the nearest light atom, with In at 2.04 Å, In at 2.17 Å, In at 2.19 Å and In at 2.25 Å"}, {"r²SCAN_wavenumber_cm⁻¹": 652, "atom_with_the_largest_share": "O (35%), 6.2 Å from the nearest light atom, with In at 2.07 Å, In at 2.11 Å, In at 2.19 Å and In at 2.25 Å"}, {"r²SCAN_wavenumber_cm⁻¹": 646, "atom_with_the_largest_share": "O (28%), 6.0 Å from the nearest light atom, with In at 2.09 Å, In at 2.14 Å, In at 2.16 Å and In at 2.25 Å"}, {"r²SCAN_wavenumber_cm⁻¹": 643, "atom_with_the_largest_share": "O (15%), 3.0 Å from the nearest light atom, with Ga at 1.87 Å, In at 2.17 Å, In at 2.28 Å and In at 2.29 Å"}], "light_atoms_in_r²SCAN": [{"atom": "C#1", "neighbours_Å": {"O#2": 1.266, "O#3": 1.272, "Ga#4": 1.908}, "principal_axes": [{"axis": "0.66 0.74 0.12", "force_constant_eV/Å²": 66.5, "own_wavenumber_cm⁻¹": 1228, "quartiles_cm⁻¹": [410, 1470, 1470]}, {"axis": "-0.06 0.20 -0.98", "force_constant_eV/Å²": 57.9, "own_wavenumber_cm⁻¹": 1146, "quartiles_cm⁻¹": [810, 1390, 1390]}, {"axis": "0.75 -0.64 -0.18", "force_constant_eV/Å²": 8.36, "own_wavenumber_cm⁻¹": 435, "quartiles_cm⁻¹": [390, 480, 490]}]}], "bonds_by_method_Å": {"mean from C#1 to O#2 and O#3": {"r²SCAN": 1.269, "HSE06": 1.263, "PBEsol": 1.272, "RPBE": 1.276}}, "host_crystal": {"primitive_cell_Å": ["5.0785 5.0785 5.0785", "5.0785 -5.0785 -5.0785", "-5.0785 5.0785 -5.0785"], "supercell_matrices": {"80 sites": [[1, 0, 1], [0, 1, 1], [-1, -1, 0]]}}, "run_times": ["r²SCAN relaxation, force constants and local modes, in VASP, in the small cell (80 atoms): 7,030 s on 16 vCPUs (AMD EPYC).", "HSE06 relaxation and displacements, in VASP, in the small cell (80 atoms): 4,996 s on 32 vCPUs (AMD EPYC).", "PBEsol relaxation and displacements, in VASP, in the small cell (80 atoms): 624 s on 16 vCPUs (AMD EPYC).", "RPBE relaxation and displacements, in VASP, in the small cell (80 atoms): 660 s on 16 vCPUs (Intel Xeon).", "r²SCAN single point at another spin, in VASP, in the small cell (80 atoms): 270 s on 16 vCPUs (AMD EPYC)."]}